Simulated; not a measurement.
{"formula": "Zr2V2Rh", "space_group": "I4/mmm", "property": "orbital make-up of the electronic states", "method": {"name": "r²SCAN, with Löwdin's projections of the states", "program": "our DFT code", "known_error": "In our tests on 61 crystals, our DFT code and VASP agreed within 0.05 eV on a centre and 1 point on a share nine times in ten, but another choice of orbitals often changes a share by 10 to 60% of itself, and typically moves a centre by 0.1 eV, or by 0.3 for an early metal's d and 0.7 for a metal's p."}, "notes": ["Our DFT code projects the states on free atoms' orbitals, made orthogonal by Löwdin's method, and our own script averages over energy, so counts and shares are approximate.", "A shell's centre is the mean energy of the middle 80% of its filled states, over all its element's atoms, and its marks are the means around their 10% and 90% points. Its count includes its share of the bonds, so a formally empty shell has one too.", "Energies are from the Fermi level, and states are counted down to −12 eV, or −17 for Zr 4d and V 3d. A shell may have gaps between its marks, so its centre is a mean and needn't be a level. Weight in a distant band can pull a mark far out, and the centre too.", "Densities of states are of both spins, and are converged to about 5%, except beside narrow peaks and in dips. Those at the Fermi level are averaged over about 0.1 eV, so beside a steep edge they take in its tail.", "The rest of the states lies in shells that aren't named, such as most elements' outer s, or in no orbital, as between the atoms. Most metals' empty p shells aren't projected on, so their neighbours' counts and shares take in part of that weight.", "The remaining notes are on the crystal's structure and ground state.", "r²SCAN can give a metal moments that are too large, or that the real one lacks, and can choose the wrong order."], "caution": "The crystal's structure or ground state is in some doubt; see the notes after the results.", "values": {"filled_shells": {"Zr 4d": {"electrons_per_atom": 3.1, "centre_eV": -2.27, "lower_mark_eV": -4.1, "upper_mark_eV": -0.5}, "V 3d": {"electrons_per_atom": 3.9, "centre_eV": -1.52, "lower_mark_eV": -2.8, "upper_mark_eV": -0.4}, "Rh 4d": {"electrons_per_atom": 8.3, "centre_eV": -3.17, "lower_mark_eV": -4.3, "upper_mark_eV": -1.5}}, "states_at_the_fermi_level_per_eV_per_atom": 0.76, "mean_states_per_eV_per_atom_in_ranges_from_the_fermi_level": {"−1.5 to 0 eV": 1.03, "−0.3 to 0 eV": 0.79, "0 to 0.3 eV": 0.8, "0 to 1.5 eV": 1.06}, "shares_at_the_fermi_level_percent": {"V 3d": 47, "Zr 4d": 29, "Rh 4d": 10, "the rest": 14}, "states_at_the_fermi_level_per_eV_per_atom_of_its_element": {"Zr 4d": 0.55, "V 3d": 0.9, "Rh 4d": 0.39}}, "structure": {"cell": {"a": 3.267, "c": 16.192}, "sites": [["Zr", "4e", 0, 0, 0.3987], ["V", "4e", 0, 0, 0.2081], ["Rh", "2a", 0, 0, 0]], "relaxed_in": "r²SCAN", "starting_structure": "a guess, made by putting other elements into a known structure and scaling its cell"}, "ground_state": {"method": "r²SCAN", "program": "our DFT code", "energy_above_hull_meV_per_atom": 53, "magnetic_order": "antiferromagnetic"}, "notes_on_the_results": {"notes": ["Within 1.5 eV of the Fermi level the density of states, per eV and atom and averaged over about 0.1 eV, is highest (1.84) at the lower end of that range. Within 1.5 eV of the Fermi level it is lowest (0.59) at +0.65 eV.", "The remaining notes are on the crystal's structure and ground state.", "In its magnetic order, a distortion strains the crystal by up to 1.3%, which is averaged out in the structure that is given."]}, "run_times": {"this_property": ["Our DFT code, r²SCAN single point with density of states (10 atoms, 8×8×8 k-mesh, 3,150-point k-mesh for the density of states, spin-polarised): 59 s on 16 vCPUs (AMD EPYC)."]}}